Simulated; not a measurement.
{"series": "Paramagnetic pairs with Zr on a site of La in hexagonal La₂O₃, at the charge +1", "what_changes": "its partner (a small v is a vacancy)", "about": "These values are gathered from the members' own records, and the series may have further members that aren't given here. A pair of members is compared in the methods that have both. The methods disagree on it if two put it in opposite orders, each by more than any stated margin, and it's otherwise too close to tell if one is within that margin. Signs are counted likewise. A percentage is null where the mean size is within the margin. Agreement between methods doesn't show that they're right.", "quantities": [{"quantity": "the principal hyperfine coupling of ¹³⁹La, for the shell and along the axis where it's largest in HSE06, in MHz", "methods_and_checks": ["These are calculated by DFT in VASP, in HSE06, a dielectric-dependent PBE0, r²SCAN and PBEsol, all at HSE06's static structure, with no spin–orbit coupling. Even in the hybrids, a small isotropic part can be off by tens of per cent or more for that reason, as each record's tests on radicals show. Each cell has one k-point. For the same spin density a coupling goes as 1/S. Against measured couplings, HSE06's median error in size was 7% for nuclei other than transition-metal guests' own, which passed our check, and 39% for those, which missed it: d³ and d⁵ ions were too small, and the d⁷ and d⁸ ions of Co, Ni and Cu too large."], "members": [{"member": "F_O, S = 1/2", "note": "on site 1 of O's 2 kinds (6 La at a mean 2.73 Å in the crystal); a small coupling of Zr is rough; the PAW file's error in its metal's a is large", "HSE06": 51.2, "DD-PBE0": 51.5, "r²SCAN": 47.5, "PBEsol": 52.2}, {"member": "H_i, S = 1/2", "note": "a small coupling of Zr is rough; the PAW file's error in its metal's a is large; never the lowest charge", "HSE06": 60.9, "DD-PBE0": 61.4, "r²SCAN": 63.6, "PBEsol": 70.4}, {"member": "Hf_La, S = 1/2", "note": "a small coupling of Zr is rough; never the lowest charge", "HSE06": 32.4, "DD-PBE0": 32.7, "r²SCAN": 37.4}, {"member": "N_O, S = 1/2", "note": "on site 1 of O's 2 kinds (6 La at a mean 2.73 Å in the crystal); a small coupling of Zr is rough; never the lowest charge", "HSE06": 222.0, "DD-PBE0": 221.0, "r²SCAN": 243.0, "PBEsol": 193.0}, {"member": "Si_La, S = 1/2", "note": "a small coupling of Zr is rough; the PAW file's error in its metal's a is large; never the lowest charge", "HSE06": 22.0, "DD-PBE0": 22.4, "r²SCAN": 22.2, "PBEsol": 25.5}]}, {"quantity": "the principal hyperfine coupling of ¹⁷O, for the shell and along the axis where it's largest in HSE06, in MHz", "methods_and_checks": ["These are calculated by DFT in VASP, in HSE06, a dielectric-dependent PBE0, r²SCAN and PBEsol, all at HSE06's static structure, with no spin–orbit coupling. Even in the hybrids, a small isotropic part can be off by tens of per cent or more for that reason, as each record's tests on radicals show. Each cell has one k-point. For the same spin density a coupling goes as 1/S. Against measured couplings, HSE06's median error in size was 7% for nuclei other than transition-metal guests' own, which passed our check, and 39% for those, which missed it: d³ and d⁵ ions were too small, and the d⁷ and d⁸ ions of Co, Ni and Cu too large."], "members": [{"member": "F_O, S = 1/2", "note": "on site 1 of O's 2 kinds (6 La at a mean 2.73 Å in the crystal); a small coupling of Zr is rough; the PAW file's error in its metal's a is large", "HSE06": -19.1, "DD-PBE0": -19.0, "r²SCAN": -21.7, "PBEsol": -13.8}, {"member": "H_i, S = 1/2", "note": "a small coupling of Zr is rough; the PAW file's error in its metal's a is large; never the lowest charge", "HSE06": -148.0, "DD-PBE0": -148.0, "r²SCAN": -149.0, "PBEsol": -136.0}, {"member": "Hf_La, S = 1/2", "note": "a small coupling of Zr is rough; never the lowest charge", "HSE06": -13.6, "DD-PBE0": -13.6, "r²SCAN": -13.7, "PBEsol": -12.1}, {"member": "N_O, S = 1/2", "note": "on site 1 of O's 2 kinds (6 La at a mean 2.73 Å in the crystal); a small coupling of Zr is rough; never the lowest charge", "HSE06": -45.2, "DD-PBE0": -45.1, "r²SCAN": -50.7, "PBEsol": -49.5}, {"member": "Si_La, S = 1/2", "note": "a small coupling of Zr is rough; the PAW file's error in its metal's a is large; never the lowest charge", "HSE06": -19.2, "DD-PBE0": -19.3, "r²SCAN": -21.7, "PBEsol": -17.0}], "agreement": {"margin": 1.0, "all methods": {"on_each_member's_sign": {"agree": 5, "disagree": 0}, "on_each_pair's_order": {"agree": 9, "disagree": 0, "too_close_to_tell": 1}}, "DD-PBE0 against HSE06": {"on_each_member's_sign": {"agree": 5, "disagree": 0}, "on_each_pair's_order": {"agree": 9, "disagree": 0, "too_close_to_tell": 1}, "mean_difference": 0.02, "mean_absolute_difference_as_percent_of_the_mean_size": 0.1, "mean_absolute_difference_in_changes_between_members_as_percent_of_their_mean_size": 0.2}, "r²SCAN against HSE06": {"on_each_member's_sign": {"agree": 5, "disagree": 0}, "on_each_pair's_order": {"agree": 9, "disagree": 0, "too_close_to_tell": 1}, "mean_difference": -2.34, "mean_absolute_difference_as_percent_of_the_mean_size": 4.8, "mean_absolute_difference_in_changes_between_members_as_percent_of_their_mean_size": 4.2}, "PBEsol against HSE06": {"on_each_member's_sign": {"agree": 5, "disagree": 0}, "on_each_pair's_order": {"agree": 9, "disagree": 0, "too_close_to_tell": 1}, "mean_difference": 3.34, "mean_absolute_difference_as_percent_of_the_mean_size": 10.3, "mean_absolute_difference_in_changes_between_members_as_percent_of_their_mean_size": 12.3}}}]}